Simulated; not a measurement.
{"series": "Interstitial O at the dislocations of Cu", "what_changes": "the dislocation", "about": "These values are gathered from the members' own records, and the series may have further members that aren't given here. A pair of members is compared in the methods that have both. The methods disagree on it if two put it in opposite orders, each by more than any stated margin, and it's otherwise too close to tell if one is within that margin. Signs are counted likewise. A percentage is null where the mean size is within the margin. Agreement between methods doesn't show that they're right.", "quantities": [{"quantity": "the binding energy at the best place found, in eV (positive for attraction)", "methods_and_checks": ["Plane-wave PAW DFT, on periodic arrays of dislocations 1 to 4 nm apart. PBEsol relaxed the structures, or RPBE those of Fe, Co and Ni, and the other methods are single points. This kind of calculation narrowly missed its check against measurements. r²SCAN gave 9 of 13 bindings within a factor of 1.5 (median error 18%), while H in Al, N in Fe, O in Ta and Ag in Al were 36 to 70% too weak. Differences between like cases had 13 of 16 signs right, but a median error of 53%, where 50% was allowed. That covers only the hosts Al, Fe, Ni, Cu, Ag, Ta and W."], "members": [{"member": "1/2⟨110⟩ 60° dislocation"}, {"member": "1/2⟨110⟩ edge dislocation", "PBEsol": 0.6, "r²SCAN": 0.6}]}]}